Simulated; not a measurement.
{"formula": "FrPt(SO4)2", "space_group": "P-1", "property": "Bader charges", "method": {"name": "r²SCAN, with Bader's analysis of the density", "program": "our DFT code", "known_error": "In our tests on over 100 crystals, our DFT code's and VASP's mean charges of an element differed by 0.01 e in the median, and by about 0.3 e at most, in perchlorates, where our DFT code's match a calculation with all the electrons."}, "notes": ["Sites are numbered by element in the order of the structure's list, and are given only where an element's atoms differ by 0.05 e or more.", "A Bader charge is not an oxidation state: in a salt it's usually smaller, and in an alloy it also counts how the atoms share the space.", "Our own script averages the atoms' charges, and gives any maximum of the density on a bond between two like atoms of a non-metal or metalloid to those atoms.", "The values leave out spin–orbit coupling.", "The remaining notes are on the crystal's structure and ground state.", "Nearly all the compounds of Fr from which the hull is built are copies of like elements' compounds, so a missing competing phase is likelier than usual.", "With spin–orbit coupling a gap in r²SCAN is usually too narrow, so it needn't be nearer the real one than the gap without.", "The magnetic orders were compared without spin–orbit coupling, which is strong on Pt, and can change which is lowest.", "r²SCAN can choose the wrong magnetic order, or give one to a crystal that really has none."], "caution": "The crystal's structure or ground state is in some doubt; see the notes after the results.", "structure": {"cell": {"a": 4.243, "b": 5.298, "c": 9.265, "alpha": 78.27, "beta": 90.01, "gamma": 76.4}, "sites": [["Fr", "1a", 0, 0, 0], ["Pt", "1g", 0, 0.5, 0.5], ["S", "2i", 0.4615, 0.6226, 0.7229], ["O", "2i", 0.2125, 0.7246, 0.5906], ["O", "2i", 0.2473, 0.5748, 0.3247], ["O", "2i", 0.3335, 0.4674, 0.8449], ["O", "2i", 0.4427, 0.1483, 0.2493]], "relaxed_in": "r²SCAN", "starting_structure": "a guess, made by putting other elements into another crystal's structure, with its cell estimated from like compounds, by learned potentials and a fit to DFT's volumes"}, "values": {"mean_charges_e": {"Fr": 0.95, "Pt": 1.32, "S": 4.0, "O": -1.28}, "charges_of_unlike_sites_e": {"O1": -1.18, "O2": -1.19, "O3": -1.39, "O4": -1.38}, "mean_basin_volumes_Å3": {"Fr": 39.0, "Pt": 21.3, "S": 3.7, "O": 16.2}}, "ground_state": {"method": "r²SCAN", "program": "our DFT code", "energy_above_hull_meV_per_atom": 4, "magnetic_order": "antiferromagnetic"}, "notes_on_the_results": {"notes": ["The remaining notes are on the crystal's structure and ground state.", "Without a U, the gap in r²SCAN of a compound with moments on an open d shell can be several times too narrow."]}, "run_times": {"this_property": ["Our DFT code, r²SCAN single point with Bader charges (24 atoms, 120 k-points, spin-polarised): 85 s on 16 vCPUs (Intel Xeon)."]}}